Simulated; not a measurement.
{"formula": "RaZnO2", "space_group": "P3_121", "property": "band gap", "method": {"name": "HSE06, without phonons or spin–orbit coupling, but for the values that name the coupling", "program": "dft", "known_error": "In our tests on 31 oxides and halides of Zn, Cd, Ga, In, Ge, Sn or Sb, HSE06's gap was nearly always narrower than the measured one, by 0.55 eV on average."}, "notes": ["HSE06's band edges were sought on its k-mesh, at points where the ground state's bands lie at or near their edges, and where its own levels pointed to a narrower gap. So a place that symmetry doesn't fix is usually taken from those bands, and is only rough.", "The change that spin–orbit coupling makes to the gap is from HSE06 made self-consistent with it.", "Coordinates of k are in the reciprocal axes of the conventional cell.", "The remaining notes are on the crystal's structure and ground state.", "Nearly all the compounds of Ra from which the hull is built are copies of like elements' compounds, so a missing competing phase is likelier than usual."], "values": {"band_gap_eV": 3.39, "gap_type": "indirect", "valence_top_at": "near k = (0.01, 0, 0.15)", "conduction_bottom_at": "Γ", "least_direct_gap_eV": 3.42, "least_direct_gap_at": "Γ", "band_gap_with_spin_orbit_eV": 3.36, "gap_type_with_spin_orbit": "indirect, but nearly direct", "least_direct_gap_with_spin_orbit_eV": 3.39}, "structure": {"cell": {"a": 5.984, "c": 6.864}, "sites": [["Ra", "3a", 0.3461, 0, "1/3"], ["Zn", "3b", 0.4202, 0, "5/6"], ["O", "6c", 0.1409, 0.7108, 0.9649]], "relaxed_in": "r²SCAN", "starting_structure": "a guess, made by putting other elements into another crystal's structure, with its cell estimated from like compounds, by learned potentials and a fit to DFT's volumes"}, "ground_state": {"method": "r²SCAN", "program": "dft", "energy_above_hull_meV_per_atom": 0, "band_gap_eV": 2.37, "band_gap_with_spin_orbit_eV": 2.37, "magnetic_order": "none"}, "notes_on_the_results": {"notes": ["At their nearest, the two edges' k-points lie 0.14 Å⁻¹ apart."]}, "run_times": {"this_property": ["HSE06 single point with band energies, 2 runs (12 atoms): 8 s (18 k-points, bands at 1 k-point) and 30 s (4×4×4 k-mesh, bands at 3 k-points) on 16 vCPUs (AMD EPYC).", "HSE06+SOC single point with band energies (12 atoms, 18 k-points, bands at 1 k-point): 5.8 min on 32 vCPUs (Intel Xeon).", "Together these used 3.3 vCPU-hours."]}}